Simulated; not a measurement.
{"series": "Adsorption of BuSH on bare oxides", "what_changes": "the oxide", "about": "These values are gathered from the members' own records, and the series may have further members that aren't given here. A pair of members is compared in the methods that have both. The methods disagree on it if two put it in opposite orders, each by more than any stated margin, and it's otherwise too close to tell if one is within that margin. Signs are counted likewise. A percentage is null where the mean size is within the margin. Agreement between methods doesn't show that they're right.", "quantities": [{"quantity": "adsorption energy, in eV", "methods_and_checks": ["Plane-wave PAW DFT, with one adsorbate in a periodic slab's cell. A learned potential proposed the poses, r²SCAN+rVV10 relaxed the best, and the other functionals took its lowest structure, which they relaxed again on metals and left as it was elsewhere, so another form may be lower in them. Each value is for the lowest structure found in which the adsorbate stays whole, counted from the clean slab and the free adsorbate, and is negative for binding. A member that reacted in every start, or in effect in its lowest structure, is missing. Reactions weren't searched for and no barrier was calculated, so a member with no remark on a lower product may be only metastable too. Members can also differ in their cell, as each one's coverage shows, and unlike surfaces in their slab's thickness and in how fully they're ended."], "members": [{"member": "bare anatase TiO₂(101)", "note": "0.9 per nm²; S bonded to the surface's Ti at 2.71 Å, hydrogen-bonded; its class is unchecked against measurements", "r²SCAN+rVV10": -1.18, "rev-vdW-DF2": -1.01, "RPBE-D3": -1.06, "HSE06-D3": -1.32, "ωB97M-V": -1.19}, {"member": "bare Cu₂O(111)", "note": "0.8 per nm²; S bonded to the surface's Cu at 2.16 Å; counted from another form of the clean slab, 0.11 eV below its first in r²SCAN+rVV10; its class is unchecked against measurements", "r²SCAN+rVV10": -1.83, "rev-vdW-DF2": -1.59, "RPBE-D3": -1.96, "HSE06-D3": -2.0, "ωB97M-V": -1.89}, {"member": "bare monoclinic ZrO₂(-111)", "note": "0.8 per nm²; S bonded to the surface's Zr at 2.82 Å, hydrogen-bonded; the search also met a lower product of a reaction, at -1.76 eV in r²SCAN+rVV10; its class is unchecked against measurements", "r²SCAN+rVV10": -1.26, "rev-vdW-DF2": -1.11, "RPBE-D3": -1.1, "HSE06-D3": -1.4, "ωB97M-V": -1.26}, {"member": "bare α-MoO₃(010)", "note": "0.8 per nm²; no bond to the surface; its class is unchecked against measurements; its own record has a doubt", "r²SCAN+rVV10": -0.47, "rev-vdW-DF2": -0.41, "RPBE-D3": -0.42, "HSE06-D3": -0.46}, {"member": "bare monoclinic HfO₂(-111)", "note": "0.8 per nm²; S bonded to the surface's Hf at 2.78 Å, hydrogen-bonded; its class is unchecked against measurements", "r²SCAN+rVV10": -1.34, "rev-vdW-DF2": -1.16, "RPBE-D3": -1.15, "HSE06-D3": -1.45, "ωB97M-V": -1.33}, {"member": "bare monoclinic WO₃(001)", "note": "0.9 per nm²; S bonded to the surface's W at 2.82 Å; its class is unchecked against measurements", "r²SCAN+rVV10": -1.25, "rev-vdW-DF2": -1.07, "RPBE-D3": -1.1, "HSE06-D3": -1.31, "ωB97M-V": -1.23}], "agreement": {"margin": 0.05, "all methods": {"on_each_member's_sign": {"agree": 6, "disagree": 0}, "on_each_pair's_order": {"agree": 10, "disagree": 0, "too_close_to_tell": 5}}, "rev-vdW-DF2 against r²SCAN+rVV10": {"on_each_member's_sign": {"agree": 6, "disagree": 0}, "on_each_pair's_order": {"agree": 13, "disagree": 0, "too_close_to_tell": 2}, "mean_difference": 0.163, "mean_absolute_difference_as_percent_of_the_mean_size": 13.4, "mean_absolute_difference_in_changes_between_members_as_percent_of_their_mean_size": 13.7}, "RPBE-D3 against r²SCAN+rVV10": {"on_each_member's_sign": {"agree": 6, "disagree": 0}, "on_each_pair's_order": {"agree": 10, "disagree": 0, "too_close_to_tell": 5}, "mean_difference": 0.09, "mean_absolute_difference_as_percent_of_the_mean_size": 10.9, "mean_absolute_difference_in_changes_between_members_as_percent_of_their_mean_size": 26.9}, "HSE06-D3 against r²SCAN+rVV10": {"on_each_member's_sign": {"agree": 6, "disagree": 0}, "on_each_pair's_order": {"agree": 12, "disagree": 0, "too_close_to_tell": 3}, "mean_difference": -0.102, "mean_absolute_difference_as_percent_of_the_mean_size": 8.6, "mean_absolute_difference_in_changes_between_members_as_percent_of_their_mean_size": 16.0}, "ωB97M-V against r²SCAN+rVV10": {"on_each_member's_sign": {"agree": 5, "disagree": 0}, "on_each_pair's_order": {"agree": 8, "disagree": 0, "too_close_to_tell": 2}, "mean_difference": -0.008, "mean_absolute_difference_as_percent_of_the_mean_size": 1.5, "mean_absolute_difference_in_changes_between_members_as_percent_of_their_mean_size": 12.9}}}]}